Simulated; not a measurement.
{"series": "Wet etching by HF with H₃O⁺, with 3 further water molecules: Ge–OGeH₃, with OH or Cl on the centre", "what_changes": "the number of Cl groups on the centre", "about": "These values are gathered from the members' own records, and the series may have further members that aren't given here. A pair of members is compared in the methods that have both. The methods disagree on it if two put it in opposite orders, each by more than any stated margin, and it's otherwise too close to tell if one is within that margin. Signs are counted likewise. A percentage is null where the mean size is within the margin. Agreement between methods doesn't show that they're right.", "quantities": [{"quantity": "the free-energy barrier at 25 °C, in kJ/mol, as the largest rise from the separate reactants, their complex or an intermediate", "methods_and_checks": ["Each cluster is a free molecule, whose name gives the bond that breaks after a dash, or as atoms 1 and 2 of its SMILES, and one step's rate isn't a film's etch rate. The functionals' values are def2-TZVPD single points by PySCF 2.15.1, in SMD water unless another continuum is named, on B3LYP-D4's structures, which a learned potential proposed, and with B3LYP-D4's vibrations. Any CCSD(T) is Psi4 1.11's DLPNO, with MP2's correction to the basis limit and ωB97M-V's solvation. The separate reactants are the cluster alone, and the etchant with its waters, each at 1 mol/L but for water, which is pure. Every method's barrier is along the path whose top is the lowest found by ωB97M-V, though it may start from a minimum beside that path, and every method's highest free energy is on that same path, which needn't be the lowest by the other methods. These calculations missed their check against measurements. ωB97M-V's barriers are 13 kJ/mol (17%) off on average for molecules in water, and order 49 of 53 clearly different pairs rightly, but its differences are about as far off as the measured ones are large. Against films' etch rates it's 27 kJ/mol (30%) off for Si, Ge and their compounds, and 44 (54%) too low for metals' oxides. It orders only 24 of 35 clear pairs of films rightly, and wrongly makes nitride faster than silica in dilute HF, and Ge slower than Si in H₂O₂.", "The etchant's parts start together, and the cost of bringing them together from a dilute bath is left out."], "members": [{"member": "Ge(OH)₃–OGeH₃", "note": "Associative. Its zero leaves out the coming together of HF and H₃O⁺ from a dilute bath, whose free energy is +21 kJ/mol by ωB97M-V at 1 mol/L, from three waters round each.", "ωB97M-V": 37.6, "PBE0-D3(BJ)": 38.8, "r²SCAN-D4": 31.0, "LC-ωPBE-D3(BJ)": 41.8, "ωB97M-V in C-PCM": 43.7}, {"member": "GeCl(OH)₂–OGeH₃", "note": "Associative. Its zero leaves out the coming together of HF and H₃O⁺ from a dilute bath, whose free energy is +21 kJ/mol by ωB97M-V at 1 mol/L, from three waters round each.", "ωB97M-V": 37.6, "PBE0-D3(BJ)": 41.3, "r²SCAN-D4": 35.3, "LC-ωPBE-D3(BJ)": 44.5, "ωB97M-V in C-PCM": 49.5}, {"member": "GeCl₂(OH)–OGeH₃", "note": "Associative. Its zero leaves out the coming together of HF and H₃O⁺ from a dilute bath, whose free energy is +21 kJ/mol by ωB97M-V at 1 mol/L, from three waters round each.", "ωB97M-V": 39.9, "PBE0-D3(BJ)": 45.2, "r²SCAN-D4": 39.9, "LC-ωPBE-D3(BJ)": 47.0, "ωB97M-V in C-PCM": 61.6}, {"member": "GeCl₃–OGeH₃", "note": "Associative. Its zero leaves out the coming together of HF and H₃O⁺ from a dilute bath, whose free energy is +21 kJ/mol by ωB97M-V at 1 mol/L, from three waters round each.", "ωB97M-V": 47.3, "PBE0-D3(BJ)": 54.4, "r²SCAN-D4": 47.2, "LC-ωPBE-D3(BJ)": 53.7, "ωB97M-V in C-PCM": 59.7}], "agreement": {"margin": 4.0, "all methods": {"on_each_member's_sign": {"agree": 4, "disagree": 0}, "on_each_pair's_order": {"agree": 2, "disagree": 0, "too_close_to_tell": 4}}, "PBE0-D3(BJ) against ωB97M-V": {"on_each_member's_sign": {"agree": 4, "disagree": 0}, "on_each_pair's_order": {"agree": 3, "disagree": 0, "too_close_to_tell": 3}, "mean_difference": 4.32, "mean_absolute_difference_as_percent_of_the_mean_size": 10.7, "mean_absolute_difference_in_changes_between_members_as_percent_of_their_mean_size": 61.5}, "r²SCAN-D4 against ωB97M-V": {"on_each_member's_sign": {"agree": 4, "disagree": 0}, "on_each_pair's_order": {"agree": 3, "disagree": 0, "too_close_to_tell": 3}, "mean_difference": -2.25, "mean_absolute_difference_as_percent_of_the_mean_size": 5.5, "mean_absolute_difference_in_changes_between_members_as_percent_of_their_mean_size": 70.1}, "LC-ωPBE-D3(BJ) against ωB97M-V": {"on_each_member's_sign": {"agree": 4, "disagree": 0}, "on_each_pair's_order": {"agree": 3, "disagree": 0, "too_close_to_tell": 3}, "mean_difference": 6.15, "mean_absolute_difference_as_percent_of_the_mean_size": 15.1, "mean_absolute_difference_in_changes_between_members_as_percent_of_their_mean_size": 29.3}, "ωB97M-V in C-PCM against ωB97M-V": {"on_each_member's_sign": {"agree": 4, "disagree": 0}, "on_each_pair's_order": {"agree": 2, "disagree": 0, "too_close_to_tell": 4}, "mean_difference": 13.0, "mean_absolute_difference_as_percent_of_the_mean_size": 32.1, "mean_absolute_difference_in_changes_between_members_as_percent_of_their_mean_size": 150.6}}}, {"quantity": "the path's highest free energy above the separate reactants at 25 °C, in kJ/mol", "methods_and_checks": ["Each cluster is a free molecule, whose name gives the bond that breaks after a dash, or as atoms 1 and 2 of its SMILES, and one step's rate isn't a film's etch rate. The functionals' values are def2-TZVPD single points by PySCF 2.15.1, in SMD water unless another continuum is named, on B3LYP-D4's structures, which a learned potential proposed, and with B3LYP-D4's vibrations. Any CCSD(T) is Psi4 1.11's DLPNO, with MP2's correction to the basis limit and ωB97M-V's solvation. The separate reactants are the cluster alone, and the etchant with its waters, each at 1 mol/L but for water, which is pure. Every method's barrier is along the path whose top is the lowest found by ωB97M-V, though it may start from a minimum beside that path, and every method's highest free energy is on that same path, which needn't be the lowest by the other methods. These calculations missed their check against measurements. ωB97M-V's barriers are 13 kJ/mol (17%) off on average for molecules in water, and order 49 of 53 clearly different pairs rightly, but its differences are about as far off as the measured ones are large. Against films' etch rates it's 27 kJ/mol (30%) off for Si, Ge and their compounds, and 44 (54%) too low for metals' oxides. It orders only 24 of 35 clear pairs of films rightly, and wrongly makes nitride faster than silica in dilute HF, and Ge slower than Si in H₂O₂.", "The etchant's parts start together, and the cost of bringing them together from a dilute bath is left out."], "members": [{"member": "Ge(OH)₃–OGeH₃", "ωB97M-V": 37.6, "PBE0-D3(BJ)": 38.8, "r²SCAN-D4": 31.0, "LC-ωPBE-D3(BJ)": 41.8, "ωB97M-V in C-PCM": 43.7}, {"member": "GeCl(OH)₂–OGeH₃", "ωB97M-V": 37.6, "PBE0-D3(BJ)": 41.3, "r²SCAN-D4": 35.3, "LC-ωPBE-D3(BJ)": 44.5, "ωB97M-V in C-PCM": 49.5}, {"member": "GeCl₂(OH)–OGeH₃", "ωB97M-V": 39.9, "PBE0-D3(BJ)": 45.2, "r²SCAN-D4": 39.9, "LC-ωPBE-D3(BJ)": 47.0, "ωB97M-V in C-PCM": 61.6}, {"member": "GeCl₃–OGeH₃", "ωB97M-V": 47.3, "PBE0-D3(BJ)": 54.4, "r²SCAN-D4": 47.2, "LC-ωPBE-D3(BJ)": 53.7, "ωB97M-V in C-PCM": 59.7}], "agreement": {"margin": 4.0, "all methods": {"on_each_member's_sign": {"agree": 4, "disagree": 0}, "on_each_pair's_order": {"agree": 2, "disagree": 0, "too_close_to_tell": 4}}, "PBE0-D3(BJ) against ωB97M-V": {"on_each_member's_sign": {"agree": 4, "disagree": 0}, "on_each_pair's_order": {"agree": 3, "disagree": 0, "too_close_to_tell": 3}, "mean_difference": 4.32, "mean_absolute_difference_as_percent_of_the_mean_size": 10.7, "mean_absolute_difference_in_changes_between_members_as_percent_of_their_mean_size": 61.5}, "r²SCAN-D4 against ωB97M-V": {"on_each_member's_sign": {"agree": 4, "disagree": 0}, "on_each_pair's_order": {"agree": 3, "disagree": 0, "too_close_to_tell": 3}, "mean_difference": -2.25, "mean_absolute_difference_as_percent_of_the_mean_size": 5.5, "mean_absolute_difference_in_changes_between_members_as_percent_of_their_mean_size": 70.1}, "LC-ωPBE-D3(BJ) against ωB97M-V": {"on_each_member's_sign": {"agree": 4, "disagree": 0}, "on_each_pair's_order": {"agree": 3, "disagree": 0, "too_close_to_tell": 3}, "mean_difference": 6.15, "mean_absolute_difference_as_percent_of_the_mean_size": 15.1, "mean_absolute_difference_in_changes_between_members_as_percent_of_their_mean_size": 29.3}, "ωB97M-V in C-PCM against ωB97M-V": {"on_each_member's_sign": {"agree": 4, "disagree": 0}, "on_each_pair's_order": {"agree": 2, "disagree": 0, "too_close_to_tell": 4}, "mean_difference": 13.0, "mean_absolute_difference_as_percent_of_the_mean_size": 32.1, "mean_absolute_difference_in_changes_between_members_as_percent_of_their_mean_size": 150.6}}}]}